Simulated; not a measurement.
{"material": "P-3m1 Ta₂C(01-11) on P4₂/mnm GeO₂(100)", "family": "metals on semiconductors and insulators", "design": {"substrate": "GeO2", "film": "Ta2C", "fit": 1}, "method": "One abrupt interface between two stoichiometric slabs in vacuum, at 0 K, with the film strained to the substrate. Indices are on the axes of each space group's standard setting. Each crystal was relaxed beforehand in r²SCAN+rVV10 in VASP. The learned potential PET-MAD ranked its faces and endings, and with D3 chose the arrangement, and but for magnetic metals and some other magnets set the film's thinning and inner displacements and each slab's far face, which DFT holds as they are. r²SCAN+rVV10 in our DFT code (PAW, 480 eV, dipole correction) relaxed up to 6 Å on each side of the interface, and the same atoms of each slab alone, for up to three pairs of endings. The values are those of the pair with the highest work of separation less the cost of its two cuts, which is the potential's less what the bare slabs gain in DFT. Band edges are those of the unstrained bulk crystals in HSE06, plus any spin–orbit shift from r²SCAN in VASP, lined up by the atoms' potentials in each slab's middle, and followed to the interface along any field there.", "check_against_measurements": {"summary": "The barriers were compared with published measurements on 249 pairs, whatever face was measured and with a pair's two barriers related by its measured gap, and were 0.45 eV off for electrons and 0.53 for holes (root mean square), with the largest misses on wide gaps. Their differences between two substrates under one metal beat predicting none, though for electrons only narrowly without the gaps of over 5 eV, but those between two metals on one substrate didn't: they were 0.44 eV off against 0.38, though 70% of those measured at 0.2 eV or more had the right sign. The works were compared with those of 62 pairs, mostly from liquid drops on ceramics or glass and then raised by 28% (the median by which the solid metals' calculated surface energies exceed their liquids' measured surface tensions), and were 0.76 J/m² too high on average, most of all on nitrides, SiC and diamond, and their differences were worse than predicting none (1.04 against 0.54 J/m²). The dipole is unchecked. Where two metals' barriers were calculated to differ by 0.65 eV or more, the measured difference was typically a third of that, so a ranking of metals is the calculation's, and may not hold in real contacts. The 25 electron barriers that were calculated at 0.6 eV or less, with 1.5 eV or more for holes, were 0.5 eV too low on average. About a fifth of the library was added after this comparison: most of its magnets, ordered alloys and semimetals, every crystal of over 24 atoms, and those with Pr, Nd or a noble gas. Eleven electron barriers with those metals, seven of them Cr's, were then 0.77 eV off, or 0.43 without Cr on BN, which was 2.2 eV too low. Three more were stopped unfinished.", "properties": {"electron barrier": {"bar": "missed, with an error in a change of substrate of 0.63 eV, against a bar of 0.40 and 1.31 for predicting no change", "least_change_taken_as_resolved": "0.65 eV"}, "hole barrier": {"bar": "missed, with an error in a change of substrate of 0.80 eV, against a bar of 0.40 and 1.71 for predicting no change", "least_change_taken_as_resolved": "0.8 eV"}}, "failed": {"a barrier's change between two metals on one substrate": "an error of 0.44 eV, against a bar of 0.40 and 0.38 for predicting no change", "work of separation": "an error in a change of 1.04 J/m², against a bar of 0.45 and 0.54 for predicting no change"}}, "known_limit": "Against measurements of liquid metals on crystals with a gap, this method's works of separation did worse than predicting no change. They are those of ideal, clean faces, and can be many times the measured ones, above all on diamond, SiC and nitrides.", "warnings": ["Nothing tests how far the two crystals would react in time, or whether this interface could be grown. Other faces, endings or oxygen contents can give very different values."], "caution": "Some of these results are doubtful; see the notes after them.", "substrate": {"formula": "GeO2", "space_group": "P4_2/mnm", "lattice_lengths_A": [4.4, 4.4, 2.875], "face": "(100)", "cells_in_the_ending": 1, "outer_planes_before_relaxing": "O, Ge at 0.9 Å, O at 1.7 Å, O at 2.2 Å", "on_the_relaxed_bare_face": "each element's outermost atom lies at a depth of 0.0 Å for O and 1.0 Å for Ge", "hse06_gap_eV": 3.75, "r2scan_rvv10_gap_without_spin_orbit_coupling_eV": 2.51, "spin_orbit_coupling_included": true, "bare_ionisation_energy_eV": 9.57, "bare_electron_affinity_eV": 5.82}, "film": {"formula": "Ta2C", "space_group": "P-3m1", "lattice_lengths_A": [3.103, 3.103, 4.935], "face": "(01-11)", "cells_in_the_ending": 1, "outer_planes_before_relaxing": "TaC, Ta at 0.4 Å, TaC at 2.5 Å, Ta at 2.7 Å", "on_the_relaxed_bare_face": "each element's outermost atom lies at a depth of 0.0 Å for C and 0.0 Å for Ta", "note": "The lattice lengths are the unstrained crystal's, and the bare levels the strained film's.", "bare_work_function_eV": 4.49}, "fit": "3 cells of Ta₂C(01-11) on 4 of GeO₂(100), with [11-2-3] along [001], in 50.6 Å² and 141 atoms; the film is strained by +0.8% and −4.0% in the plane and +1.4% along its normal", "values": {"electron_barrier_eV": 0.16, "hole_barrier_eV": 3.59, "work_of_separation_J_per_m2": 2.47, "shortest_distance_across_A": 2.0, "interface_dipole_eV": -1.49}, "standard_errors": {"electron_barrier_eV": 0.2, "hole_barrier_eV": 0.2, "interface_dipole_eV": 0.2}, "definitions": {"electron_barrier_eV": "The substrate's conduction edge less the Fermi level.", "hole_barrier_eV": "The Fermi level less the substrate's valence edge.", "work_of_separation_J_per_m2": "The energy to part the interface into two relaxed slabs, with the film still strained.", "shortest_distance_across_A": "The shortest distance between an atom of the substrate and one of the film.", "interface_dipole_eV": "How far joining raises the film's levels against the substrate's, from where a common vacuum level puts them.", "standard_errors": "Rough allowances for tied endings, a field in a slab, charge in r²SCAN's bands or a semimetal's gap on the k-mesh. They aren't statistical, and leave out the method's own error."}, "search": ["the learned potential PET-MAD, with D3's dispersion, relaxed 32 placings, and has a work of separation of 2.61 J/m² for this one", "GeO₂ ends, before relaxing and in one cell of its face, in O, Ge at 0.9 Å, O at 1.7 Å, O at 2.2 Å", "Ta₂C ends, before relaxing and in one cell of its face, in TaC, Ta at 0.4 Å, TaC at 2.5 Å, Ta at 2.7 Å"], "other_endings": [], "bonding": "shortest distance across 2.00 Å (Ta–O, the film's atom first); contacts within 1.17 times their covalent radii and 0.7 Å of both atoms' shortest: Ta–O 17.8 per nm² at 2.00–2.26 Å, Ta–Ge 4.0 per nm² at 2.69–3.33 Å", "structure": {"cell_A": [[-5.751, 0.0, 0.0], [-2.875, -8.799, 0.0], [0.0, 0.0, 43.2]], "symbols": "O Ge O O Ge O O Ge O O Ge O O Ge O O Ge O O Ge O O Ge O O Ge O O Ge O O Ge O O Ge O O Ge O O Ge O O Ge O O Ge O O Ge O O Ge O O Ge O O Ge O O Ge O O Ge O O Ge O O Ge O O Ge O O Ge O O Ge O O Ge O O Ge O O Ge O O Ge O O Ge O Ta C Ta Ta C Ta Ta C Ta Ta C Ta Ta C Ta Ta C Ta Ta C Ta Ta C Ta Ta C Ta Ta C Ta Ta C Ta Ta C Ta Ta C Ta Ta C Ta Ta C Ta", "substrate_atoms": 96, "positions_from_the_learned_potential_A": [[-5.75, -2.8, 7.2], [-4.31, -2.27, 8.17], [-5.75, -1.2, 8.94], [-4.31, -3.48, 9.56], [-5.75, -4.4, 10.37], [-4.31, -0.85, 11.22], [-5.75, -3.05, 11.72], [-4.31, -2.2, 12.57], [-5.75, -1.34, 13.43], [-4.31, -3.54, 13.92], [-5.75, -4.4, 14.77], [-4.31, -0.86, 15.63], [-5.75, -3.06, 16.12], [-4.31, -2.2, 16.97], [-5.75, -1.34, 17.83], [-4.31, -3.54, 18.32], [-5.75, -4.4, 19.17], [-4.31, -0.85, 20.07], [-5.78, -3.07, 20.53], [-4.31, -2.22, 21.36], [-5.81, -1.37, 22.2], [-4.32, -3.44, 22.72], [-5.66, -4.32, 23.54], [-4.45, -0.85, 24.38], [-2.88, -2.8, 7.2], [-1.44, -2.27, 8.17], [-2.88, -1.2, 8.94], [-1.44, -3.48, 9.56], [-2.88, -4.4, 10.37], [-1.44, -0.85, 11.22], [-2.88, -3.05, 11.72], [-1.44, -2.2, 12.57], [-2.88, -1.34, 13.43], [-1.44, -3.54, 13.92], [-2.88, -4.4, 14.77], [-1.44, -0.86, 15.63], [-2.88, -3.06, 16.12], [-1.44, -2.2, 16.97], [-2.88, -1.34, 17.83], [-1.44, -3.54, 18.32], [-2.88, -4.4, 19.17], [-1.44, -0.85, 20.05], [-2.88, -3.07, 20.54], [-1.47, -2.21, 21.35], [-2.85, -1.33, 22.28], [-1.43, -3.51, 22.89], [-2.83, -4.48, 23.76], [-0.8, -0.69, 25.09], [-5.75, -7.2, 7.2], [-4.31, -6.67, 8.17], [-5.75, -5.6, 8.94], [-4.31, -7.88, 9.56], [-5.75, -8.8, 10.37], [-4.31, -5.25, 11.22], [-5.75, -7.45, 11.72], [-4.31, -6.6, 12.57], [-5.75, -5.74, 13.43], [-4.31, -7.94, 13.92], [-2.88, 0.0, 14.77], [-4.31, -5.26, 15.63], [-5.75, -7.46, 16.12], [-4.31, -6.6, 16.97], [-5.75, -5.74, 17.83], [-4.31, -7.94, 18.32], [-2.88, 0.0, 19.17], [-4.31, -5.24, 20.04], [-5.73, -7.45, 20.56], [-4.28, -6.57, 21.37], [-5.72, -5.74, 22.28], [-4.22, -7.91, 22.79], [-5.81, -8.77, 23.65], [-4.41, -6.66, 25.23], [-2.88, -7.2, 7.2], [-7.19, -6.67, 8.17], [-2.88, -5.6, 8.94], [-7.19, -7.88, 9.56], [-2.88, -8.8, 10.37], [-7.19, -5.25, 11.22], [-2.88, -7.45, 11.72], [-7.19, -6.6, 12.57], [-2.88, -5.74, 13.43], [-7.19, -7.94, 13.92], [0.0, 0.0, 14.77], [-7.19, -5.26, 15.63], [-2.88, -7.46, 16.12], [-7.19, -6.6, 16.97], [-2.88, -5.74, 17.83], [-7.19, -7.94, 18.32], [0.0, 0.0, 19.17], [-7.18, -5.24, 20.05], [-2.86, -7.45, 20.54], [-7.18, -6.55, 21.38], [-2.88, -5.68, 22.24], [-7.18, -7.89, 22.73], [-5.71, -0.06, 23.38], [-7.53, -5.87, 24.58], [-7.83, -7.7, 35.98], [-5.99, -8.74, 36.0], [-1.24, -0.97, 35.67], [-6.18, -8.79, 33.7], [-1.38, -1.02, 33.55], [-3.3, -7.92, 33.34], [-1.65, -1.1, 31.37], [-3.55, -8.02, 31.15], [-4.48, -0.27, 30.93], [-3.76, -8.1, 28.94], [-4.73, -0.35, 28.74], [-2.82, -1.38, 28.62], [-4.88, -0.46, 26.47], [-3.01, -1.49, 26.44], [-5.02, -8.35, 26.21], [-3.04, -4.77, 35.98], [-6.95, -5.81, 36.0], [-5.07, -6.84, 35.67], [-7.13, -5.86, 33.7], [-5.22, -6.89, 33.55], [-4.25, -4.99, 33.34], [-5.48, -6.97, 31.37], [-4.5, -5.09, 31.15], [-2.57, -6.14, 30.93], [-4.73, -5.19, 28.95], [-2.8, -6.21, 28.73], [-6.64, -7.26, 28.59], [-2.9, -6.24, 26.48], [-6.85, -7.38, 26.45], [-5.98, -5.47, 25.97], [-4.0, -1.84, 35.98], [-2.16, -2.88, 36.0], [-6.03, -3.91, 35.67], [-2.34, -2.92, 33.7], [-6.17, -3.96, 33.55], [-5.21, -2.06, 33.34], [-6.44, -4.04, 31.37], [-5.46, -2.16, 31.15], [-3.53, -3.21, 30.93], [-5.7, -2.22, 28.94], [-3.77, -3.29, 28.75], [-1.83, -4.33, 28.62], [-3.94, -3.36, 26.61], [-2.03, -4.3, 26.49], [-1.17, -2.47, 26.27]], "relaxed_positions_A": [[-5.75, -2.8, 7.2], [-4.31, -2.27, 8.17], [-5.75, -1.2, 8.94], [-4.31, -3.48, 9.56], [-5.75, -4.4, 10.37], [-4.31, -0.85, 11.22], [-5.75, -3.05, 11.72], [-4.31, -2.2, 12.57], [-5.75, -1.34, 13.43], [-4.31, -3.54, 13.92], [-5.75, -4.4, 14.77], [-4.31, -0.86, 15.63], [-5.75, -3.06, 16.12], [-4.31, -2.2, 16.97], [-5.75, -1.34, 17.83], [-4.31, -3.54, 18.32], [-5.75, -4.4, 19.17], [-4.31, -0.86, 20.04], [-5.79, -3.06, 20.51], [-4.32, -2.22, 21.36], [-5.81, -1.35, 22.18], [-4.35, -3.43, 22.7], [-5.66, -4.32, 23.56], [-4.48, -0.81, 24.38], [-2.88, -2.8, 7.2], [-1.44, -2.27, 8.17], [-2.88, -1.2, 8.94], [-1.44, -3.48, 9.56], [-2.88, -4.4, 10.37], [-1.44, -0.85, 11.22], [-2.88, -3.05, 11.72], [-1.44, -2.2, 12.57], [-2.88, -1.34, 13.43], [-1.44, -3.54, 13.92], [-2.88, -4.4, 14.77], [-1.44, -0.86, 15.63], [-2.88, -3.06, 16.12], [-1.44, -2.2, 16.97], [-2.88, -1.34, 17.83], [-1.44, -3.54, 18.32], [-2.88, -4.4, 19.17], [-1.45, -0.86, 20.02], [-2.88, -3.07, 20.53], [-1.48, -2.23, 21.38], [-2.87, -1.33, 22.26], [-1.43, -3.5, 22.9], [-2.84, -4.53, 23.79], [-0.78, -0.74, 25.22], [-5.75, -7.2, 7.2], [-4.31, -6.67, 8.17], [-5.75, -5.6, 8.94], [-4.31, -7.88, 9.56], [-5.75, -8.8, 10.37], [-4.31, -5.25, 11.22], [-5.75, -7.45, 11.72], [-4.31, -6.6, 12.57], [-5.75, -5.74, 13.43], [-4.31, -7.94, 13.92], [-2.88, 0.0, 14.77], [-4.31, -5.26, 15.63], [-5.75, -7.46, 16.12], [-4.31, -6.6, 16.97], [-5.75, -5.74, 17.83], [-4.31, -7.94, 18.32], [-2.88, 0.0, 19.17], [-4.31, -5.25, 20.02], [-5.72, -7.46, 20.54], [-4.28, -6.58, 21.37], [-5.71, -5.74, 22.24], [-4.21, -7.89, 22.78], [-5.82, -8.8, 23.67], [-4.41, -6.73, 25.28], [-2.88, -7.2, 7.2], [-7.19, -6.67, 8.17], [-2.88, -5.6, 8.94], [-7.19, -7.88, 9.56], [-2.88, -8.8, 10.37], [-7.19, -5.25, 11.22], [-2.88, -7.45, 11.72], [-7.19, -6.6, 12.57], [-2.88, -5.74, 13.43], [-7.19, -7.94, 13.92], [0.0, 0.0, 14.77], [-7.19, -5.26, 15.63], [-2.88, -7.46, 16.12], [-7.19, -6.6, 16.97], [-2.88, -5.74, 17.83], [-7.19, -7.94, 18.32], [0.0, 0.0, 19.17], [-7.18, -5.26, 20.02], [-2.85, -7.45, 20.51], [-7.16, -6.57, 21.37], [-2.86, -5.69, 22.2], [-7.17, -7.9, 22.7], [-5.71, -0.04, 23.38], [-7.57, -5.95, 24.6], [-7.77, -7.78, 36.04], [-5.92, -8.82, 36.06], [-1.18, -1.05, 35.73], [-6.11, -8.86, 33.76], [-1.32, -1.1, 33.6], [-3.23, -7.99, 33.4], [-1.58, -1.18, 31.43], [-3.48, -8.1, 31.21], [-4.42, -0.35, 30.99], [-3.72, -8.17, 29.0], [-4.69, -0.41, 28.8], [-2.78, -1.44, 28.67], [-4.88, -0.54, 26.52], [-3.03, -1.57, 26.5], [-5.02, -8.4, 26.28], [-2.98, -4.84, 36.04], [-6.88, -5.88, 36.06], [-5.01, -6.91, 35.73], [-7.07, -5.93, 33.76], [-5.15, -6.96, 33.6], [-4.19, -5.06, 33.4], [-5.42, -7.04, 31.43], [-4.44, -5.16, 31.21], [-2.5, -6.21, 30.99], [-4.68, -5.27, 29.02], [-2.75, -6.28, 28.78], [-6.61, -7.31, 28.63], [-2.91, -6.3, 26.54], [-6.87, -7.42, 26.5], [-6.0, -5.52, 25.94], [-3.94, -1.91, 36.04], [-2.09, -2.95, 36.06], [-5.97, -3.98, 35.73], [-2.28, -3.0, 33.76], [-6.11, -4.03, 33.6], [-5.15, -2.13, 33.4], [-6.38, -4.11, 31.43], [-5.4, -2.23, 31.21], [-3.46, -3.28, 30.99], [-5.66, -2.3, 29.02], [-3.72, -3.35, 28.84], [-1.78, -4.39, 28.66], [-3.94, -3.44, 26.73], [-2.04, -4.38, 26.55], [-1.15, -2.55, 26.33]], "largest_force_eV_per_A": 0.044}, "notes_on_the_results": {"warnings": ["The Fermi level has reached r²SCAN's own conduction band, whose carriers hold it back, so the barriers are less sure. The edges are read just behind the relaxed atoms.", "The joined cell has rearranged, moving an atom of O in GeO₂ by 1.7 Å, and another search could end elsewhere.", "The crystals have begun to react or mix, and the values include that. These atoms have lost at least half of their shortest bonds to their own crystal, and are bonded to the other: 3 O of GeO₂ (from Ge to Ta)."]}, "run_times": ["structure search with the learned potential PET-MAD and D3 (141 atoms): 469 s on 16 vCPUs (AMD EPYC).", "r²SCAN+rVV10 potentials and edges of a bulk crystal in our DFT code (6 atoms): 4 s on 16 vCPUs (AMD EPYC).", "HSE06 band edges of a bulk crystal in our DFT code (6 atoms): 5 s on 16 vCPUs (AMD EPYC).", "r²SCAN+rVV10 relaxation of a slab in our DFT code, 3 runs (45 to 141 atoms): 87 to 446 s each on 16 vCPUs (AMD EPYC).", "r²SCAN+rVV10 single point of a slab in our DFT code, 3 runs (45 to 141 atoms): 48 to 226 s each on 16 vCPUs (AMD EPYC)."]}